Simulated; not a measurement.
{"title": "Electromigration barriers: the Hf antisite with a vacancy in HfSi", "crystal": {"formula": "HfSi", "structure": "FeB type", "space group": "Pnma (62)", "r²SCAN conventional cell's edges in Å, and its angles": [6.868, 3.771, 5.226, 90.0, 90.0, 90.0]}, "method": "Plane-wave PAW DFT in our DFT code, in a periodic cell of 96 sites, at the perfect crystal's lattice at 0 K, with no spin–orbit coupling or zero-point energy. The learned potential PET-MAD proposed the starting structures, and gives none of the values. Structures and vibrations are r²SCAN's, without spin, with 0.25 eV of Gaussian smearing and k-points about 0.25 Å⁻¹ apart. Energies are single points on an interpolated mesh that is three times as fine, extrapolated from 0.15 eV of smearing to none, each with a search for lower electronic and magnetic states at 0.41 Å⁻¹. PBEsol and RPBE take those structures, scaled to their own volumes of the crystal. The smooth cutoff's middle is 360 eV in r²SCAN and 360 eV in the others. Each energy is corrected to zero pressure, by r²SCAN's stress and bulk modulus.", "lab_check": "This method missed its lab check. The main method differed from the measured values of 12 energies of vacancies' formation and migration by 12% on average; 5 elements' activation energies of self-diffusion by 3% on average; 5 elements' diffusion coefficients at high temperatures by a factor of 6.9 on average (all too low); 7 tracers' activation energies in compounds by 27% on average (5 too high); and 4 tracers' diffusion coefficients in compounds by a factor of 110 on average (all too low). Those are in Al, Co, Cu, Mo, MoSi2, Ni2Si, Ni3Al, NiAl, TiAl and W, and we found no firm value for Ru, Rh or Ir. Only the compounds' tracers were outside our limits. Compounds were taken as exactly stoichiometric, though a slight excess of one element can move their energies by more than these misses.", "our_tests": "In r²SCAN, in five or six crystals of high symmetry, cells of over twice the size moved 24 single defects' formation energies by 2% on average (0.13 eV at most), and 10 vacancies' barriers by 2% (0.08 eV). One of those cells' 9 searches for an interstitial missed its lowest form, by 0.2 eV. Denser k-points moved such energies by under 1% on average, and prefactors by up to threefold. A second search, on another potential, repeated 20 of 20 defects' barriers, and VASP's single points differed on 13 by under 1% on average (0.04 eV at most). A search can still miss a lower form or route. ", "about": "As this defect travels it carries 1 Hf atom with it and 2 Si atoms the other way. A migration barrier is the highest saddle of the lowest route found on which the defect advances without end, over the lowest form that has the same atoms, which needn't lie on that route. How much it carries depends on its number too, so the activation energy adds its formation energy, with atoms taken from or given to the bulk. That is an effective energy at 300 °C, with the chemical potentials that the bulk's single defects set at the exact composition. Rates are from classical harmonic transition-state theory, with the forms in equilibrium with each other, and are poor for barriers under about 0.15 eV. All methods use r²SCAN's vibrations of all the free atoms, in which any mode under 1.0 THz counts as that, but for a saddle's unstable one. Diffusion is that of a walk on the listed hops. A hop with no prefactor of its own takes that of r²SCAN's limiting one, and a form with no vibrations of its own takes the entropy of r²SCAN's lowest. The walk's count of parallel paths can be threefold off. The temperatures stand for a working chip, an accelerated test and the hottest step in making its wiring, at zero pressure. The current's force isn't calculated here. Lengths are in Å, volumes in Å³, charges in e and moments in μB. Bader charges are rough, and are left out where the program found their basins unstable.", "search": {"about": "The potential tried hops of near atoms of either element into an empty site, and of two in a chain where one alone fell back. The defect had to stay within about 5 Å across, with at most three further misplaced atoms or empty sites. It sought no saddle over 7 eV. r²SCAN screened the likely hops by single points, and refined the lowest routes by climbing-image elastic bands.", "on the potential": {"forms": 129, "elastic bands": 298}, "in r²SCAN": {"single points": 43, "relaxations": 10, "elastic bands": 9}}, "effective formation energy of its lowest form, eV": {"r²SCAN": 6.1, "PBEsol": 6.08, "RPBE": 5.64, "spread": "0.46 eV, or 8% of their mean size"}, "binding energy of form 1 against its parts far apart (Si vacancy and Hf on Si's site), in eV, positive if bound": {"r²SCAN": 1.4, "PBEsol": 1.36, "RPBE": 1.23}, "supercell": [[6.8676, 0.0, 10.4524], [6.8676, 0.0, -10.4524], [6.8676, 11.3133, 0.0]], "perfect crystal, in r²SCAN": {"Si": {"mean Bader charge": -1.38, "mean Bader volume": 19.35}, "Hf": {"mean Bader charge": 1.38, "mean Bader volume": 14.5}}, "forms, with energies over each method's lowest": [{"form": 1, "energy, eV": {"r²SCAN": 0.0, "PBEsol": 0.0, "RPBE": 0.0}, "in r²SCAN": {"parts": [{"part": "Si vacancy", "neighbours": {"Hf": "1 at 1.23, 2 at 2.62, 1 at 2.65, 2 at 2.93, 1 at 3.04, 1 at 3.09", "Si": "1 at 2.32"}, "neighbours in the perfect cell": {"Si": "2 at 2.45", "Hf": "5 at 2.70, 1 at 2.83, 1 at 2.88"}, "neighbours' mean Bader charges": {"Hf": 1.03, "Si": -1.67}}, {"part": "Hf on Si's site", "neighbours": {"Hf": "2 at 2.72, 2 at 2.74", "Si": "2 at 2.79"}, "Bader charge": 0.15, "Bader volume": 20.8, "moment": 0.46}], "the parts' distances from each other, from an antisite's lattice site": [2.45], "other atoms far off any site, with that distance": [["Hf", 1.22]], "structure": {"elements, in order": "Si46Hf49", "positions": [[3.1558, 2.8556, 0.6811], [6.5997, 2.8467, 1.8679], [7.1506, 0.9699, -7.112], [10.5792, 0.9157, -0.6809], [6.5844, 2.801, 7.1127], [7.1359, 0.9245, -1.8676], [10.5828, 0.9383, 4.5027], [9.9967, 2.8272, 0.7125], [13.3825, 2.8314, 1.8656], [7.1768, 0.9453, 3.338], [3.7384, 0.944, -0.7126], [10.0202, 2.8326, 5.9498], [6.5584, 2.8258, -3.3381], [7.22, 0.9398, 8.5866], [10.5891, 4.6885, -0.753], [10.0213, 6.5291, -4.5374], [13.4162, 6.5677, -3.3526], [7.1794, 4.6953, -1.9044], [10.59, 4.7313, 4.497], [10.0081, 6.6089, 0.7158], [13.42, 6.6199, 1.8864], [7.2258, 4.7683, 3.2988], [3.7353, 4.734, -0.7422], [10.0106, 6.6258, 5.9467], [6.5969, 6.5717, -3.3674], [14.0283, 4.6987, -1.9015], [10.5817, 8.5548, 4.5372], [10.0137, 10.3959, 0.7526], [13.4234, 10.389, 1.9044], [14.0544, 8.5167, -7.1], [10.5714, 4.5682, -5.9271], [16.8714, 6.6036, 0.7217], [6.5947, 6.6228, 1.8719], [13.9679, 4.7533, 3.3376], [17.4667, 8.4808, -0.7216], [16.8993, 10.516, -4.5259], [13.502, 10.3311, 7.1148], [14.0081, 8.4618, -1.8721], [10.5922, 8.4584, -5.9469], [16.8675, 10.3503, 0.7423], [13.4423, 10.3858, -8.5511], [14.006, 8.5126, 3.3673], [10.5948, 8.4755, -0.7161], [10.0129, 10.353, -4.497], [13.3775, 10.3166, -3.2994], [7.1828, 8.4645, -1.8866], [4.6181, 0.9965, 2.006], [8.9766, 2.9379, -7.3611], [5.8832, 2.9186, 4.5452], [1.2095, 0.9564, 0.6644], [11.6246, 0.8332, -3.0914], [9.1171, 2.7748, -2.0059], [12.5256, 2.8148, -0.6645], [7.8543, 0.8537, -4.5443], [11.4755, 0.9307, 1.9612], [9.1148, 2.8346, 3.2612], [5.638, 2.8342, -5.8962], [8.0698, 0.9355, 0.6583], [4.6207, 0.9364, -3.2613], [9.1273, 2.8404, 8.4913], [5.6654, 2.8356, -0.6582], [8.0972, 0.9368, 5.8963], [11.4894, 4.621, -3.3101], [9.1126, 6.573, -1.9792], [12.5211, 6.5791, -0.6642], [8.1046, 4.6275, -4.5966], [11.4806, 4.7302, 1.943], [9.122, 6.6441, 3.2684], [12.5072, 6.6324, 4.5733], [8.0832, 4.727, 0.6287], [11.5086, 4.7283, 7.1747], [15.9595, 6.6117, -1.9653], [5.6795, 6.6014, -0.6691], [8.0935, 4.7198, 5.8812], [11.4902, 8.5114, 1.979], [9.1139, 10.4635, 3.3099], [12.4983, 10.4563, 4.5962], [8.0818, 8.5055, 0.664], [4.6594, 4.7318, 1.9442], [9.087, 6.59, -7.1864], [12.5255, 6.579, -5.9057], [14.9149, 4.7219, 0.6449], [11.5158, 8.4942, 7.1862], [15.9437, 10.3525, -1.9443], [19.423, 10.3626, -0.645], [14.945, 8.5052, -4.5469], [11.511, 8.4727, -8.4872], [15.9619, 10.3561, 3.2778], [12.5094, 10.3642, -5.8814], [14.9234, 8.483, 0.6689], [11.4811, 8.4403, -3.2686], [9.1222, 10.3542, -1.9432], [12.5197, 10.3576, -0.6289], [14.9633, 8.4518, 5.8791], [3.4359, 1.8839, 5.2219]]}}}, {"form": 2, "energy, eV": {"r²SCAN": 0.99, "PBEsol": 0.93, "RPBE": 0.84}, "in r²SCAN": {"parts": ["Si vacancy", "Hf on Si's site"], "the parts' distances from each other, from an antisite's lattice site": [5.23]}}, {"form": 3, "energy, eV": {"r²SCAN": 1.06, "PBEsol": 1.0, "RPBE": 0.9}, "in r²SCAN": {"parts": ["Si vacancy", "Hf on Si's site"], "the parts' distances from each other, from an antisite's lattice site": [5.23], "other atoms far off any site, with that distance": [["Hf", 0.77], ["Hf", 0.68]]}}, {"form": 4, "energy, eV": {"r²SCAN": 1.19, "PBEsol": 1.17, "RPBE": 1.06}, "in r²SCAN": {"parts": ["Si vacancy", "Hf on Si's site"], "the parts' distances from each other, from an antisite's lattice site": [4.3]}}, {"form": 5, "energy, eV": {"r²SCAN": 1.22, "PBEsol": 1.16, "RPBE": 1.08}, "in r²SCAN": {"parts": ["Si vacancy", "Hf on Si's site"], "the parts' distances from each other, from an antisite's lattice site": [4.3]}}, {"form": 6, "energy, eV": {"r²SCAN": 1.37, "PBEsol": 1.34, "RPBE": 1.22}, "in r²SCAN": {"parts": ["Si vacancy", "Hf on Si's site"], "the parts' distances from each other, from an antisite's lattice site": [5.16]}}, {"form": 7, "energy, eV": {"r²SCAN": 1.37, "PBEsol": 1.31, "RPBE": 1.2}, "in r²SCAN": {"parts": ["Si vacancy", "Hf on Si's site"], "the parts' distances from each other, from an antisite's lattice site": [3.77]}}, {"form": 8, "energy, eV": {"r²SCAN": 1.47, "PBEsol": 1.42, "RPBE": 1.3}, "in r²SCAN": {"parts": ["Si vacancy", "Hf on Si's site"], "the parts' distances from each other, from an antisite's lattice site": [5.16]}}, {"form": 9, "energy, eV": {"r²SCAN": 1.95, "PBEsol": 1.9, "RPBE": 1.75}, "in r²SCAN": {"parts": ["Hf vacancy", "Hf on Si's site", "Hf on Si's site"], "the parts' distances from each other, from an antisite's lattice site": [2.7, 2.7, 3.77], "other atoms far off any site, with that distance": [["Hf", 0.93], ["Hf", 0.91]]}}], "hops, with energies likewise": [{"hop": 1, "from form": 3, "to form": 2, "moves": ["Hf goes 1.6 Å, from Si's site to Hf's site", "Hf goes 1.51 Å along about ⟨120⟩, from Hf's site to Si's site"], "saddle, eV": {"r²SCAN": 1.21, "PBEsol": 1.15, "RPBE": 1.04}}, {"hop": 2, "from form": 7, "to form": 9, "moves": ["Hf goes 1.57 Å along about ⟨120⟩, from Hf's site to off the sites"], "saddle, eV": {"r²SCAN": 1.97, "PBEsol": 1.91, "RPBE": 1.76}, "r²SCAN Vineyard prefactor from form 1, THz": 3.7}, {"hop": 3, "from form": 1, "to form": 7, "moves": ["Si goes 2.2 Å, from Si's site to Si's site", "Hf goes 1.36 Å, from off the sites to Si's site"], "saddle, eV": {"r²SCAN": 1.96, "PBEsol": 1.85, "RPBE": 1.73}, "r²SCAN Vineyard prefactor from form 1, THz": 5.7}, {"hop": 4, "from form": 2, "to form": 4, "moves": ["Si goes 2.32 Å, from Si's site to Si's site"], "saddle, eV": {"r²SCAN": 2.22, "PBEsol": 2.08, "RPBE": 1.95}}, {"hop": 5, "from form": 8, "to form": 3, "moves": ["Si goes 2.34 Å, from Si's site to Si's site"], "saddle, eV": {"r²SCAN": 2.4, "PBEsol": 2.26, "RPBE": 2.13}}, {"hop": 6, "from form": 6, "to form": 8, "moves": ["Hf goes 3.02 Å, from Si's site to Hf's site", "Hf goes 2.73 Å along about ⟨-121⟩, from Hf's site to Si's site"], "saddle, eV": {"r²SCAN": 2.75, "PBEsol": 2.74, "RPBE": 2.47}}, {"hop": 7, "from form": 4, "to form": 5, "moves": ["Hf goes 2.91 Å, from Hf's site to Si's site", "Hf goes 2.53 Å, from Si's site to Hf's site"], "saddle, eV": {"r²SCAN": 3.2, "PBEsol": 3.17, "RPBE": 2.93}}, {"hop": 8, "from form": 5, "to form": 1, "moves": ["Si goes 3.57 Å along about ⟨201⟩, from Si's site to Si's site", "Hf goes 1.36 Å, from Si's site to off the sites"], "saddle, eV": {"r²SCAN": 3.35, "PBEsol": 3.32, "RPBE": 2.99}}, {"hop": 9, "from form": 1, "to form": 6, "moves": ["Si goes 3.59 Å along about ⟨20-1⟩, from Si's site to Si's site", "Hf goes 1.32 Å, from off the sites to Si's site"], "saddle, eV": {"r²SCAN": 3.58, "PBEsol": 3.54, "RPBE": 3.21}, "r²SCAN Vineyard prefactor from form 1, THz": 4.0}], "directions": {"along a": {"the hops in one period of r²SCAN's route, each in some orientation and sense": [9, 6, 5, 1, 4, 7, 8, 9, 6, 5, 1, 4, 7, 8], "limiting hop": {"r²SCAN": 9, "PBEsol": 9, "RPBE": 9}, "migration barrier, eV": {"r²SCAN": 3.58, "PBEsol": 3.54, "RPBE": 3.21, "spread": "0.37 eV, or 11% of their mean size"}, "activation energy, with its formation, eV": {"r²SCAN": 9.68, "PBEsol": 9.63, "RPBE": 8.85, "spread": "0.83 eV, or 9% of their mean size"}, "r²SCAN migration volume": 12.0, "rates": {"r²SCAN unstable mode, i THz": 2.7, "r²SCAN Vineyard prefactor from form 1, in the fixed cell, THz": 4.0, "modes too soft to be harmonic, which count as 1.0 THz, with a slightly unstable one negative": [0.7], "prefactor with thermal expansion, as used, THz": 130.0, "log10 of the passages over one such saddle each way, per second, over the number of defects in the lowest form": {"100 °C": {"r²SCAN": -34.2, "PBEsol": -33.7, "RPBE": -29.2, "spread": 5.0}, "300 °C": {"r²SCAN": -17.4, "PBEsol": -17.0, "RPBE": -14.1, "spread": 3.3}, "400 °C": {"r²SCAN": -12.7, "PBEsol": -12.4, "RPBE": -9.9, "spread": 2.8}}}, "log10 of the defect's own diffusion coefficient at 300 °C, in cm²/s": {"r²SCAN": -32.0, "PBEsol": -31.7, "RPBE": -28.7}, "limiting saddle, in r²SCAN": {"moving atoms": [{"element": "Si", "off the straight line": 0.61, "neighbours": {"Hf": "1 at 2.37, 1 at 2.40, 1 at 2.66, 1 at 2.67, 1 at 2.77, 1 at 2.98", "Si": "1 at 3.00"}, "Bader charge": -1.35, "Bader volume": 21.2}, {"element": "Hf", "off the straight line": 0.01, "neighbours": {"Si": "1 at 2.66, 1 at 2.67, 1 at 3.11", "Hf": "2 at 2.74, 1 at 2.79, 1 at 2.95, 1 at 3.09, 2 at 3.13"}, "Bader charge": 0.25, "Bader volume": 19.4}], "structure": {"elements, in order": "Si46Hf49", "positions": [[3.1676, 2.8461, 0.6859], [6.6121, 2.8481, 1.864], [7.1581, 0.9288, -7.1225], [10.5622, 0.922, -0.6977], [6.5989, 2.8013, 7.1359], [7.1085, 0.9487, -1.9611], [10.6196, 0.9489, 4.5065], [9.984, 2.8249, 0.7115], [13.3896, 2.8275, 1.8857], [7.1671, 0.9538, 3.3404], [3.7497, 0.9353, -0.7268], [10.1016, 2.8294, 5.9624], [8.4644, 2.8389, -4.6102], [7.2143, 0.9449, 8.587], [10.5668, 4.6869, -0.7658], [10.0733, 6.5847, -4.5204], [13.4195, 6.5395, -3.3422], [7.1182, 4.6717, -2.0052], [10.6194, 4.7141, 4.4953], [10.006, 6.5974, 0.7188], [13.4181, 6.6217, 1.8659], [7.2386, 4.7674, 3.2949], [3.7524, 4.7288, -0.7332], [10.0199, 6.6001, 5.963], [6.5095, 6.693, -3.2523], [14.0343, 4.6875, -1.8916], [10.5884, 8.4993, 4.5339], [10.0135, 10.383, 0.7375], [13.4452, 10.3715, 1.9164], [14.0543, 8.4939, -7.0992], [10.5607, 4.5589, -5.8942], [16.8776, 6.5957, 0.7281], [6.5951, 6.6167, 1.8809], [13.9542, 4.7916, 3.2921], [17.4636, 8.4786, -0.7002], [16.9554, 10.3866, -4.5017], [13.4871, 10.3657, 7.1397], [14.0064, 8.4199, -1.8489], [10.5937, 8.4717, -5.9398], [16.8701, 10.3571, 0.7531], [13.4456, 10.3781, -8.5552], [14.022, 8.5035, 3.3564], [10.5953, 8.4703, -0.7092], [10.0278, 10.3686, -4.483], [13.3426, 10.2479, -3.2281], [7.1713, 8.513, -1.8435], [4.6451, 0.9667, 1.9622], [8.9608, 2.9509, -7.328], [5.9176, 2.9659, 4.5706], [1.2136, 0.955, 0.6632], [11.5983, 0.8506, -3.1285], [9.0955, 2.7726, -2.0134], [12.517, 2.814, -0.6605], [7.9195, 0.5028, -4.574], [11.4938, 0.938, 1.9667], [9.1277, 2.8248, 3.2675], [5.752, 2.8419, -5.8515], [8.0595, 0.9226, 0.6501], [4.6478, 0.9162, -3.2642], [9.1469, 2.8337, 8.4886], [5.6807, 2.8305, -0.673], [8.1232, 0.9525, 5.9001], [11.4932, 4.6297, -3.3037], [9.0834, 6.6043, -1.9614], [12.5089, 6.5617, -0.6621], [7.9676, 5.1528, -4.647], [11.4872, 4.7184, 1.9426], [9.1276, 6.6208, 3.27], [12.4918, 6.6562, 4.5835], [8.0693, 4.7361, 0.609], [11.5218, 4.7465, 7.1819], [15.9673, 6.5953, -1.9517], [5.6737, 6.612, -0.6326], [8.1155, 4.6986, 5.8782], [11.4993, 8.4982, 1.9713], [9.1462, 10.406, 3.2983], [12.5201, 10.3967, 4.5994], [8.0877, 8.4956, 0.6797], [4.6586, 4.7231, 1.9692], [9.1159, 6.6042, -7.1934], [12.5304, 6.5832, -5.9035], [14.921, 4.7134, 0.6475], [11.494, 8.5022, 7.2223], [15.9288, 10.3235, -1.9251], [19.4037, 10.3807, -0.6336], [14.9395, 8.4593, -4.5345], [11.5142, 8.4717, -8.48], [15.97, 10.3688, 3.2902], [12.4971, 10.3279, -5.8769], [14.9361, 8.4798, 0.6717], [11.4765, 8.4285, -3.2483], [9.127, 10.36, -1.9435], [12.528, 10.3478, -0.608], [14.9581, 8.4997, 5.9009], [3.6374, 1.4658, 4.8373]]}}}, "along b": {"the hops in one period of r²SCAN's route, each in some orientation and sense": [2, 2, 3, 3, 2, 2, 3, 3], "limiting hop": {"r²SCAN": 2, "PBEsol": 2, "RPBE": 2}, "migration barrier, eV": {"r²SCAN": 1.97, "PBEsol": 1.91, "RPBE": 1.76, "spread": "0.22 eV, or 11% of their mean size"}, "activation energy, with its formation, eV": {"r²SCAN": 8.08, "PBEsol": 7.99, "RPBE": 7.4, "spread": "0.68 eV, or 9% of their mean size"}, "r²SCAN migration volume": 5.3, "rates": {"r²SCAN unstable mode, i THz": 1.2, "r²SCAN Vineyard prefactor from form 1, in the fixed cell, THz": 3.7, "modes too soft to be harmonic, which count as 1.0 THz, with a slightly unstable one negative": [0.7], "prefactor with thermal expansion, as used, THz": 17.0, "log10 of the passages over one such saddle each way, per second, over the number of defects in the lowest form": {"100 °C": {"r²SCAN": -13.4, "PBEsol": -12.5, "RPBE": -10.5, "spread": 2.9}, "300 °C": {"r²SCAN": -4.1, "PBEsol": -3.5, "RPBE": -2.2, "spread": 1.9}, "400 °C": {"r²SCAN": -1.5, "PBEsol": -1.0, "RPBE": 0.1, "spread": 1.6}}}, "log10 of the defect's own diffusion coefficient at 300 °C, in cm²/s": {"r²SCAN": -20.1, "PBEsol": -19.4, "RPBE": -18.1}, "limiting saddle, in r²SCAN": {"moving atoms": [{"element": "Hf", "off the straight line": 0.05, "neighbours": {"Si": "1 at 2.61, 1 at 2.73, 1 at 3.05, 1 at 3.16", "Hf": "3 at 2.85, 1 at 2.91, 1 at 3.13"}, "Bader charge": 0.6, "Bader volume": 18.4}], "structure": {"elements, in order": "Si46Hf49", "positions": [[3.1435, 2.844, 0.6959], [6.6065, 2.8848, 1.8985], [7.2053, 0.9261, -7.1036], [10.5554, 0.9401, -0.6423], [10.1174, 2.7438, -4.567], [6.5675, 2.8554, 7.1238], [7.1474, 0.9506, -1.8785], [10.5723, 0.9457, 4.4988], [9.9891, 2.8306, 0.7419], [13.4675, 2.7939, 1.8861], [7.0324, 0.9518, 3.3742], [3.709, 0.941, -0.7884], [9.9909, 2.8272, 5.9439], [6.5772, 2.8179, -3.3446], [7.1491, 0.9276, 8.5499], [10.5996, 4.7086, -0.7294], [10.0022, 6.6025, -4.508], [13.4486, 6.6152, -3.3474], [7.1649, 4.7085, -1.8918], [10.5925, 4.7133, 4.5008], [10.0123, 6.584, 0.6998], [13.477, 6.5414, 1.8849], [7.262, 4.8271, 3.3061], [3.7304, 4.7198, -0.7374], [10.1406, 6.73, 5.8481], [6.5694, 6.5647, -3.3361], [14.0372, 4.7242, -1.8904], [9.9921, 10.3643, 0.6867], [13.4056, 10.3593, 1.9318], [14.078, 8.5134, -7.0987], [10.5948, 4.7438, -5.9525], [16.8615, 6.5966, 0.7375], [6.6034, 6.6403, 1.8898], [14.1214, 4.6207, 3.3085], [17.424, 8.4895, -0.6364], [16.7982, 10.3647, -4.3583], [13.3109, 10.3457, 6.9791], [14.0154, 8.4794, -1.8828], [10.5771, 8.4975, -5.9579], [16.8471, 10.3749, 0.791], [13.4544, 10.3739, -8.557], [13.9862, 8.4488, 3.3488], [10.5819, 8.4849, -0.7756], [9.9627, 10.3715, -4.518], [13.4378, 10.3729, -3.3315], [7.1554, 8.492, -1.8992], [4.657, 0.9663, 1.7984], [9.2037, 2.7424, -7.1781], [5.7816, 3.0789, 4.5719], [1.2127, 0.9376, 0.6377], [11.4541, 0.955, -3.1002], [9.1049, 2.8299, -1.9596], [12.5336, 2.8257, -0.6487], [8.0877, 0.9493, -4.555], [11.4992, 0.9427, 1.9803], [9.0823, 2.8362, 3.2683], [5.6684, 2.8072, -5.889], [8.0361, 0.9436, 0.6808], [4.6294, 0.9395, -3.2927], [9.0887, 2.8352, 8.476], [5.6639, 2.838, -0.6611], [8.0128, 0.9541, 5.8613], [11.5056, 4.7382, -3.2622], [9.0966, 6.5897, -1.9726], [12.5328, 6.5937, -0.6633], [8.1157, 4.666, -4.5689], [11.5257, 4.6901, 1.9538], [9.2074, 6.7046, 3.2666], [12.6313, 6.4054, 4.5549], [8.0795, 4.7373, 0.6348], [11.4991, 4.7008, 7.1787], [15.9775, 6.6043, -1.9716], [5.6657, 6.6036, -0.6428], [8.1152, 4.7651, 5.8844], [11.5275, 8.444, 1.8381], [9.1219, 10.3708, 3.2918], [11.648, 9.0744, 4.6092], [8.082, 8.4926, 0.6421], [4.66, 4.7423, 1.951], [9.1004, 6.5953, -7.1886], [12.5395, 6.6373, -5.8871], [14.9494, 4.6912, 0.6339], [11.4629, 8.4379, 7.3789], [15.9082, 10.3681, -1.8529], [19.3879, 10.3689, -0.6515], [14.9539, 8.4832, -4.5574], [11.5025, 8.4917, -8.4726], [15.9278, 10.3838, 3.2837], [12.5215, 10.3793, -5.8792], [14.9141, 8.4826, 0.6696], [11.4964, 8.4934, -3.2886], [9.0642, 10.3664, -1.9937], [12.5252, 10.371, -0.6544], [14.9037, 8.45, 5.865], [4.4388, 0.6462, 4.544]]}}}, "along c": {"the hops in one period of r²SCAN's route, each in some orientation and sense": [9, 6, 5, 1, 4, 7, 8, 9, 6, 5, 1, 4, 7, 8], "limiting hop": {"r²SCAN": 9, "PBEsol": 9, "RPBE": 9}, "energies and rates": "the same as along a", "log10 of the defect's own diffusion coefficient at 300 °C, in cm²/s": {"r²SCAN": -32.2, "PBEsol": -31.9, "RPBE": -29.0}}}, "for reference, copper's vacancy, calculated alike": {"migration barrier, eV": {"r²SCAN": 0.81, "PBEsol": 0.82, "RPBE": 0.69}, "activation energy, with its formation, eV": {"r²SCAN": 1.96, "PBEsol": 2.07, "RPBE": 1.68}}, "doubts": ["Some of these results are doubtful; see the notes after them."], "notes_on_the_results": {"doubts": ["The search found other magnetic states, lower by up to 0.04 eV in r²SCAN. Their energies are used, but their structures weren't relaxed again. r²SCAN tends to overstate metals' magnetism."]}, "run_times": ["r²SCAN relaxation of the crystal, and its stresses in each functional, in our DFT code (8 atoms): 178 s on 16 vCPUs (Intel Xeon).", "r²SCAN relaxation in our DFT code (96 atoms): 19 s on 16 vCPUs (AMD EPYC).", "r²SCAN single point, with a search for lower electronic states, in our DFT code (96 atoms): 290 s on 16 vCPUs (AMD EPYC).", "PBEsol single point, with a search for lower electronic states, in our DFT code (96 atoms): 175 s on 16 vCPUs (AMD EPYC).", "RPBE single point, with a search for lower electronic states, in our DFT code (96 atoms): 189 s on 16 vCPUs (AMD EPYC).", "r²SCAN vibrations in our DFT code, 6 runs (95 to 96 atoms): 20 to 739 s each on one H200.", "search for forms and paths on a learned potential (95 atoms): 2,969 s on 16 vCPUs (AMD EPYC).", "r²SCAN single points on proposed structures in our DFT code, 8 runs (95 atoms): 8 to 23 s each on one H200.", "r²SCAN relaxation in our DFT code, 10 runs (95 atoms): 8 to 16 s each on one H200.", "r²SCAN climbing-image elastic band in our DFT code, 9 runs (95 atoms): 22 to 34 s each on one H200.", "r²SCAN single point, with a search for lower electronic states, in our DFT code, 18 runs (95 atoms): 20 to 42 s each on one H200.", "PBEsol single point, with a search for lower electronic states, in our DFT code, 18 runs (95 atoms): 15 to 25 s each on one H200.", "RPBE single point, with a search for lower electronic states, in our DFT code, 18 runs (95 atoms): 14 to 27 s each on one H200."]}